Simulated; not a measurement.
{"formula": "Fr2RbNbTe4", "space_group": "I-42m", "property": "relaxed structure and formation energy", "method": {"name": "r²SCAN+rVV10", "program": "dft", "known_error": "On compounds with a large volume per atom in our tests, it missed measured formation enthalpies by 0.06 eV per atom and volumes by 1.7% on average."}, "notes": ["A learned potential took the relaxation's first steps, and DFT finished it. No distortion of lower symmetry was looked for, except any that an order of spins or orbitals brings, so the crystal may be unstable against one.", "The values with spin–orbit coupling rest on a further run, with no atom moved. All the others leave it out.", "The hull is built from a list of measured and predicted phases of these elements, in the same method. Most of those were relaxed by a learned potential and then loosely by DFT, which in a few left the potential's cell as it was.", "Our list of phases has no other structure of this formula, so none was compared.", "Nearly all the compounds of Fr from which the hull is built are copies of like elements' compounds, so a missing competing phase is likelier than usual.", "Francium has no stable isotope, so this crystal is radioactive.", "The gap in r²SCAN+rVV10 is typically 20 to 30% too narrow, by our tests.", "With spin–orbit coupling a gap in r²SCAN+rVV10 is usually too narrow, so it needn't be nearer the real one than the gap without."], "structure": {"cell": {"a": 9.26, "c": 8.705}, "sites": [["Fr", "4c", 0, 0.5, 0], ["Rb", "2a", 0, 0, 0], ["Nb", "2b", 0, 0, 0.5], ["Te", "8i", 0.1638, 0.1638, 0.3253]], "relaxed_in": "r²SCAN+rVV10", "before_relaxation": {"source": "a guess, made by putting other elements into another crystal's structure, with its cell estimated from like compounds, by learned potentials and a fit to DFT's volumes", "space_group": "I-42m", "cell": {"a": 9.38, "c": 8.999}, "sites": [["Fr", "4c", 0, 0.5, 0], ["Rb", "2a", 0, 0, 0], ["Nb", "2b", 0, 0, 0.5], ["Te", "8i", 0.1631, 0.1631, 0.3277]]}}, "values": {"formation_energy_eV_per_atom": -0.94, "energy_above_hull_meV_per_atom": 13, "band_gap_eV": 1.44, "gap_is_direct": true, "least_direct_gap_eV": 1.44, "density_g_per_cm3": 5.05, "volume_Å3_per_atom": 46.65, "magnetic_order": "none", "formation_energy_with_spin_orbit_eV_per_atom": -0.939, "band_gap_with_spin_orbit_eV": 1.31, "least_direct_gap_with_spin_orbit_eV": 1.31, "dimensions_of_bonding": 3, "is_polar": false, "nearest_neighbours_Å": {"Nb–Te": 2.63, "Rb–Te": 3.55, "Fr–Te": 3.78}, "neighbours": {"Fr": "8 Te (4 at 3.78 and 4 at 4.47 Å) and 2 Fr at 4.35 Å [FrTe₈ triangular dodecahedron]", "Rb": "4 Te at 3.55 Å [RbTe₄, with angles of 74 and 129°]", "Nb": "4 Te at 2.63 Å [NbTe₄ tetrahedron]", "Te": "1 Nb at 2.63 Å, 1 Rb at 3.55 Å and 4 Fr (2 at 3.78 and 2 at 4.47 Å)"}, "lowest_mixture_of_other_formulas": [{"formula": "Fr3NbTe4", "space_group": "I-43m", "share_of_atoms": 0.667, "formation_energy_eV_per_atom": -0.934, "structure_is_by_analogy": true}, {"formula": "Rb3NbTe4", "space_group": "Pnma", "share_of_atoms": 0.333, "formation_energy_eV_per_atom": -0.991, "structure_is_by_analogy": true}], "energy_above_that_mixture_meV_per_atom": 13}, "notes_on_the_results": {"notes": ["The formation energy is relative to bcc Fr (a calculated form, as the solid has never been made), bcc Rb, bcc Nb and trigonal Te.", "The relaxed crystal is itself among the listed phases, one built by analogy with a form of Cs₂RbNbTe₄.", "No moments survive from a start with parallel spins.", "The band gap is direct, at the zone-boundary point k = (1, 0, 0). Here k is in the reciprocal axes of the conventional cell."]}, "run_times": {"relaxation_and_ground_state": ["The learned potential PET-MAD, first guess at the structure, which DFT may not use (8 atoms): 7 s on 4 vCPUs (AMD EPYC).", "r²SCAN+rVV10 single point, 2 runs (8 atoms, 3×3×3 k-mesh): 29 s and 86 s (spin-polarised) on 4 vCPUs (Intel Xeon).", "r²SCAN+rVV10 relaxation (8 atoms, 3×3×3 k-mesh, 6 steps): 2.6 min on 4 vCPUs (Intel Xeon).", "r²SCAN+rVV10 relaxation (8 atoms, 5×5×5 k-mesh, 2 steps): 34 s on 16 vCPUs (Intel Xeon).", "r²SCAN+rVV10 single point with band energies, 2 runs (8 atoms, 3×3×3 k-mesh): 33 s (bands at 3 k-points) and 42 s (bands at 37 k-points) on 4 vCPUs (Intel Xeon).", "r²SCAN+rVV10+SOC single point with band energies, 2 runs (8 atoms, 3×3×3 k-mesh): 49 s (bands at 7 k-points) and 2.7 min (with a search for the band edges over many further k-points) on 16 vCPUs (Intel Xeon).", "Together these used 89 vCPU-minutes."]}}